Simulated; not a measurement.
{"film": "amorphous In–Ga–Zn oxide (In:Ga:Zn = 1:1:4)", "defect": "an added H₂ molecule", "series": "H₂ molecules in amorphous In–Ga–Zn oxide (In:Ga:Zn = 1:1:4), from site to site", "method": "Plane-wave PAW DFT in our DFT code, at the one k-point (¼, ¼, ¼) and at the film's own fixed lattice. r²SCAN found the structures, with the middle of a smooth cutoff at 330 eV in the searches and then at 540 eV. HSE06, DD-PBE0 and HISS are single points at those structures, at 510 eV. DD-PBE0 has 1/ε∞ = 0.272 of exact exchange, by the film's calculated ε∞, and HISS is a double range-separated hybrid. An even number of electrons was relaxed without spin, and then tested for a lower magnetic state in r²SCAN, but in the hybrids only at saddles with a narrow gap. \"HSE06, relaxed\" is no single point, but has each structure converged again in HSE06. At each charge DFT relaxed starting structures about the site, and for a full shell that stayed there a learned potential proposed more. The lowest form at the site was taken, which needn't be the lowest in the cell. Where hops were searched, it then settled, step by step, into any lower minimum that it reaches with its electrons kept, either over less than 0.2 eV or, if that minimum is no hop away, by a way no higher than its lowest hop. Values are for the settled form unless they say otherwise. Only intact H₂ was searched, and a split pair may lie lower. Its turning is treated as a harmonic vibration, which is crude in a wide void. A hop moves an O or H by over 1.5 Å to another site, or changes what an H is bonded to. It keeps any trapped electrons at every minimum and saddle on its way, and in r²SCAN has a barrier back of at least 0.15 eV. Its barrier is r²SCAN's highest saddle over the start, with no zero-point energy or correction for images. Where it has several, those within 0.1 eV of that one were tested too, and some lower ones, as where its prefactor is large. Its rate adds the waiting time over any of them that lengthens the wait by a quarter or more in some method. An untested one may still be the slowest. A rate is along that one way, and counts no time in any minimum but the start. A hop's end may fall further. A single hop may be undone, so these aren't the activation energies of diffusion. Climbing-image nudged elastic bands (NEBs) ran towards the likeliest neighbouring minima. A saddle was sought at each hump, and any that converged was relaxed down both sides, until saddles, or NEBs with no hump, joined the two ends, or a few rounds had run. The lowest hops found are given, with each sort of end in turn. Rates are from harmonic transition-state theory with quantum modes and no thermal expansion, times Skodje and Truhlar's tunnelling factor for a parabolic barrier. A prefactor is one saddle's rate divided by exp(−barrier/kT), so it includes the zero-point energy, which the barrier leaves out. Every method's rate has r²SCAN's prefactor, in which any other mode within 15 cm⁻¹ of zero counts as 15. The modes are the whole cell's, at the lower cutoff. Structures and charges are r²SCAN's. In, Ga and Zn count as bonded to O within 2.65, 2.35 and 2.5 Å, and to H within 2.45, 2.2 and 2.25. A bond to O is broken or made if it passes that by 0.15 Å on both sides. Coordinates are in Å from the O, the vacant site, the H or the middle of two H.", "film's_making": "The film is modelled by 6 cubic, periodic and stoichiometric cells of 156 atoms, with no surface and no hydrogen of their own. A learned potential cooled each from a melt, at 10 K/ps from 1,900 to 700 K, at no pressure. 2 more of this film's cells were dropped for beginning to crystallise. r²SCAN relaxed the cells to zero pressure, though a cube keeps a shear stress of about 1 GPa, and aged them: it put a vacancy (neutral, and +2) or a proton at each O, or a hydride beside each metal atom, relaxed, undid that and relaxed again, and kept any form that was over 0.04 eV lower with no O–O or metal–metal bond. A wider search can still find lower ones. A sputtered or ALD film isn't made so, and its structure may differ.", "known_errors": "At 34 sites r²SCAN's search was repeated with twice the effort and another seed. Of their 50 lowest barriers, 37 stayed within 0.05 eV. The rest moved by a median of 24%, and three several-fold, mostly as the defect began in another form. At the full cutoff and with opposite finite differences, 12 hops' r²SCAN prefactors moved by 0.08 of a decade (root mean square; 20%), but the harmonic approximation itself wasn't tested. Converged again in cells eight times as large, in r²SCAN at the lower cutoff, 61 barriers moved by 0.10 eV (root mean square; 12% of their mean), and most where the defect rearranges the film widely. Nine more had saddles whose filled level lay over r²SCAN's conduction edge or within 0.3 eV of it, and at least four of those ionised. Even with their electrons kept at the defect, the nine fell by 25% on average (17% in HSE06 at those structures), and two by over 75%. At the same structures, 31 r²SCAN barriers differed in VASP by 0.05 eV (root mean square; 6%). Against the RPA at the same structures, 36 barriers of defects with H were on average 12% lower in r²SCAN, and 7 to 8% in HSE06 and DD-PBE0, while HISS's scattered by 12%. For 24 of bare vacancies, the root mean square difference was 5% in HSE06 and DD-PBE0, 10% in r²SCAN and 14% in HISS.", "lab_check": "We found no measured barrier or rate that is known to be this defect's, so these values are unchecked. Models of films' anneals and transistors' drift that were built on like calculations have missed their tests against measurements.", "cell": {"atoms": "In12 Ga12 Zn48 O84", "side_Å": 12.51, "film's_density_g/cm³": 5.7}, "site": "cell 6, site 115, an O that was chosen beside its cell's widest void", "charges": [{"charge": "0", "start": {"hydrogen_is": "H₂", "hydrogen": [{"nearest_O_Å": 2.516, "other_H_Å": 0.751, "Bader_charge_e": -0.09}, {"nearest_O_Å": 2.046, "other_H_Å": 0.751, "Bader_charge_e": 0.06}]}, "search": "33 relaxations at neighbouring places, 40 NEBs and 46 saddles", "hops": [{"hop": "from H₂ to one H on metal and a hydroxyl", "saddles_on_the_way": 1, "H_moves_Å": [1.69, 0.85], "film's_change": {"furthest_move": "O by 0.89 Å", "move_over_0.5_Å": "2 O", "bonds_broken": "1 Zn–O"}, "saddle": {"its_unstable_mode_moves_most": "H", "hydrogen": [{"nearest_O_Å": 2.266, "its_metals": "Zn at 1.78 Å (3 O)", "other_H_Å": 0.927, "Bader_charge_e": -0.36}, {"nearest_O_Å": 1.342, "next_O_Å": 2.68, "between_those_O_Å": 3.0, "nearest_O's_metals": "Ga at 1.90 Å (4 O), Zn at 1.97 Å (4 O), In at 2.33 Å (6 O)", "its_metals": "Zn at 2.22 Å (3 O)", "other_H_Å": 0.927, "Bader_charge_e": 0.36}], "atoms_within_3.5_Å_of_the_moving_H_xyz": "H 0.00 0.00 0.00; H -0.41 0.64 0.53; O 0.45 -0.99 -0.78; Zn -0.46 2.12 -0.47; Ga -1.18 -1.32 -1.70; O -2.29 0.07 -1.38; Zn 1.51 -2.36 0.15; O -0.21 1.62 -2.35; O 1.13 2.66 0.57; Zn -2.92 -0.03 0.45; In 1.26 -0.18 -2.81; Zn 2.59 1.99 -0.71; O -2.51 -0.01 2.31", "imaginary_wavenumber_cm⁻¹": 640}, "end": {"hydrogen_is": "one H on metal and a hydroxyl", "hydrogen": [{"nearest_O_Å": 2.563, "its_metals": "Zn at 1.63 Å (3 O), Zn at 1.95 Å (4 O)", "other_H_Å": 1.642, "Bader_charge_e": -0.45}, {"nearest_O_Å": 0.985, "next_O_Å": 2.92, "between_those_O_Å": 3.09, "nearest_O's_metals": "Ga at 1.95 Å (4 O), Zn at 2.03 Å (4 O), In at 2.56 Å (6 O)", "other_H_Å": 1.642, "Bader_charge_e": 0.57}]}, "end_over_the_start_eV": {"r²SCAN": 0.03, "HSE06": -0.05, "DD-PBE0": -0.05, "HISS": -0.05, "HSE06, relaxed": -0.06}, "barrier_eV": {"r²SCAN": 0.34, "HSE06": 0.32, "DD-PBE0": 0.33, "HISS": 0.38, "HSE06, relaxed": 0.32}, "barrier's_range_across_methods": {"eV": 0.06, "percent_of_their_mean": 18}, "zero-point_change_eV": -0.01, "rates": {"100 °C": {"prefactor_THz": 1.8, "log10_of_the_rate_per_second": {"r²SCAN": 7.7, "HSE06": 7.9, "DD-PBE0": 7.8, "HISS": 7.1, "HSE06, relaxed": 7.9}, "range_in_decades": 0.8, "H's_rate_over_D's": 2.2}, "250 °C": {"prefactor_THz": 1.1, "log10_of_the_rate_per_second": {"r²SCAN": 8.7, "HSE06": 8.9, "DD-PBE0": 8.9, "HISS": 8.3, "HSE06, relaxed": 8.9}, "range_in_decades": 0.6, "H's_rate_over_D's": 2.0}, "400 °C": {"prefactor_THz": 0.76, "log10_of_the_rate_per_second": {"r²SCAN": 9.3, "HSE06": 9.5, "DD-PBE0": 9.4, "HISS": 9.0, "HSE06, relaxed": 9.5}, "range_in_decades": 0.5, "H's_rate_over_D's": 1.9}}}, {"hop": "from H₂ to one H on metal and a hydroxyl", "saddles_on_the_way": 1, "H_moves_Å": [0.6, 0.32], "film's_change": {"furthest_move": "O by 0.99 Å", "move_over_0.5_Å": "5 O, 3 Zn and 1 In", "bonds_broken": "2 In–O and 2 Zn–O", "bonds_made": "3 Zn–O"}, "saddle": {"its_unstable_mode_moves_most": "H", "hydrogen": [{"nearest_O_Å": 2.231, "its_metals": "In at 2.12 Å (5 O)", "other_H_Å": 0.963, "Bader_charge_e": -0.42}, {"nearest_O_Å": 1.272, "next_O_Å": 2.86, "between_those_O_Å": 3.68, "nearest_O's_metals": "Ga at 1.88 Å (4 O), Zn at 1.96 Å (4 O), In at 2.39 Å (6 O)", "other_H_Å": 0.963, "Bader_charge_e": 0.39}], "atoms_within_3.5_Å_of_the_moving_H_xyz": "H 0.00 0.00 0.00; H 0.01 0.40 0.87; O 0.04 -0.67 -1.08; Zn 0.97 -2.16 -0.20; Ga -1.65 -0.91 -1.85; Zn -1.25 2.34 -1.00; O 0.37 2.84 -0.01; In 1.18 1.87 1.87; O -2.49 0.65 -1.35; Zn 1.93 2.30 -1.20; O 2.78 -1.62 -0.67; In 0.71 0.13 -3.23; O 1.88 0.02 2.78; O 2.88 1.73 0.46; Zn 3.42 -0.05 0.23; O 1.55 -2.58 1.69", "imaginary_wavenumber_cm⁻¹": 725}, "end": {"hydrogen_is": "one H on metal and a hydroxyl", "hydrogen": [{"nearest_O_Å": 2.427, "its_metals": "Ga at 1.89 Å (4 O), In at 1.99 Å (5 O)", "other_H_Å": 1.51, "Bader_charge_e": -0.51}, {"nearest_O_Å": 0.983, "next_O_Å": 2.74, "between_those_O_Å": 2.8, "nearest_O's_metals": "Ga at 1.87 Å (4 O), Zn at 1.95 Å (4 O)", "other_H_Å": 1.51, "Bader_charge_e": 0.58}]}, "end_over_the_start_eV": {"r²SCAN": 0.1, "HSE06": 0.0, "DD-PBE0": -0.01, "HISS": 0.02, "HSE06, relaxed": 0.0}, "barrier_eV": {"r²SCAN": 0.41, "HSE06": 0.35, "DD-PBE0": 0.34, "HISS": 0.32, "HSE06, relaxed": 0.36}, "barrier's_range_across_methods": {"eV": 0.09, "percent_of_their_mean": 25}, "zero-point_change_eV": -0.01, "rates": {"100 °C": {"prefactor_THz": 4.2, "log10_of_the_rate_per_second": {"r²SCAN": 7.1, "HSE06": 7.9, "DD-PBE0": 8.0, "HISS": 8.3, "HSE06, relaxed": 7.8}, "range_in_decades": 1.2, "H's_rate_over_D's": 2.8}, "250 °C": {"prefactor_THz": 2.3, "log10_of_the_rate_per_second": {"r²SCAN": 8.4, "HSE06": 9.0, "DD-PBE0": 9.0, "HISS": 9.3, "HSE06, relaxed": 8.9}, "range_in_decades": 0.8, "H's_rate_over_D's": 2.4}, "400 °C": {"prefactor_THz": 1.6, "log10_of_the_rate_per_second": {"r²SCAN": 9.1, "HSE06": 9.6, "DD-PBE0": 9.6, "HISS": 9.8, "HSE06, relaxed": 9.5}, "range_in_decades": 0.7, "H's_rate_over_D's": 2.1}}}, {"hop": "H₂ moves to another place", "saddles_on_the_way": 1, "H_moves_Å": [5.22, 4.82], "film's_change": {"furthest_move": "Zn by 0.67 Å", "move_over_0.5_Å": "2 Zn and 1 O", "bonds_broken": "2 Zn–O", "bonds_made": "1 Zn–O"}, "saddle": {"its_unstable_mode_moves_most": "H", "hydrogen": [{"nearest_O_Å": 2.239, "its_metals": "Zn at 2.15 Å (4 O), In at 2.31 Å (4 O)", "other_H_Å": 0.748, "Bader_charge_e": -0.11}, {"nearest_O_Å": 1.879, "other_H_Å": 0.748, "Bader_charge_e": 0.08}], "atoms_within_3.5_Å_of_the_moving_H_xyz": "H 0.00 0.00 0.00; H -0.06 0.45 -0.59; Zn -0.22 -2.14 0.02; O -1.95 -1.09 -0.01; In -1.74 0.33 1.49; O 0.18 1.35 1.87; O 1.22 1.71 -1.16; O 0.84 -1.71 -1.51; Zn 2.20 -0.03 -1.16; Ga 0.73 2.49 0.44; O 0.21 -1.94 1.86; Ga -2.52 -0.69 -1.76; O -2.62 1.13 -2.03", "imaginary_wavenumber_cm⁻¹": 355}, "end": {"hydrogen_is": "H₂", "hydrogen": [{"nearest_O_Å": 2.112, "its_metals": "Zn at 2.00 Å (3 O)", "other_H_Å": 0.766, "Bader_charge_e": -0.08}, {"nearest_O_Å": 1.909, "its_metals": "Zn at 2.19 Å (3 O)", "other_H_Å": 0.766, "Bader_charge_e": 0.07}]}, "end_over_the_start_eV": {"r²SCAN": 0.39, "HSE06": 0.39, "DD-PBE0": 0.38, "HISS": 0.35, "HSE06, relaxed": 0.38}, "barrier_eV": {"r²SCAN": 1.08, "HSE06": 1.1, "DD-PBE0": 1.1, "HISS": 1.17, "HSE06, relaxed": 1.09}, "barrier's_range_across_methods": {"eV": 0.09, "percent_of_their_mean": 8}, "zero-point_change_eV": 0.04, "rates": {"100 °C": {"prefactor_THz": 1.2, "log10_of_the_rate_per_second": {"r²SCAN": -2.5, "HSE06": -2.7, "DD-PBE0": -2.8, "HISS": -3.7, "HSE06, relaxed": -2.7}, "range_in_decades": 1.2, "H's_rate_over_D's": 1.1}, "250 °C": {"prefactor_THz": 1.5, "log10_of_the_rate_per_second": {"r²SCAN": 1.8, "HSE06": 1.6, "DD-PBE0": 1.6, "HISS": 0.9, "HSE06, relaxed": 1.6}, "range_in_decades": 0.8, "H's_rate_over_D's": 1.2}, "400 °C": {"prefactor_THz": 1.6, "log10_of_the_rate_per_second": {"r²SCAN": 4.1, "HSE06": 4.0, "DD-PBE0": 4.0, "HISS": 3.5, "HSE06, relaxed": 4.0}, "range_in_decades": 0.6, "H's_rate_over_D's": 1.3}}}]}], "note_on_the_runs": "A run of rough relaxations has up to four, with the time of all and the steps of the longest.", "run_times": ["rough r²SCAN relaxations of a search, in our DFT code, 9 runs (158 atoms): 72 to 763 s each on 8 vCPUs (AMD EPYC, Intel Xeon).", "rough r²SCAN bands, with their saddles and descents, in our DFT code, 40 runs (158 atoms): 148 to 2,206 s each on 8 vCPUs (AMD EPYC, Intel Xeon).", "r²SCAN saddle search and single point, in our DFT code, 3 runs (158 atoms): 293 to 322 s each on 8 vCPUs (AMD EPYC).", "single points in HSE06, DD-PBE0, HISS, with the search for lower states, in our DFT code, 6 runs (158 atoms): 36 to 56 s each on one H200.", "HSE06 saddle search and single point, in our DFT code, 3 runs (158 atoms): 23 to 33 s each on one H200.", "r²SCAN relaxation and single point, in our DFT code, 3 runs (158 atoms): 206 to 223 s each on 8 vCPUs (AMD EPYC).", "HSE06 relaxation and single point, in our DFT code, 3 runs (158 atoms): 25 to 30 s each on one H200.", "the whole cell's rough r²SCAN force constants, by finite differences, in our DFT code, 4 runs (158 atoms): 149 to 188 s each on one H200."]}